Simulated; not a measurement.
{"formula": "Ti3RhAl2N", "space_group": "Fd-3m", "property": "plasma frequency and Fermi velocity", "method": {"name": "r²SCAN", "program": "The DFT code and BoltzTraP2 26.3.1", "known_error": "In our tests on 28 metals, its plasma frequencies missed the measured ones by 13% in the median and were mostly too high, most of all in the magnets Fe and FeSn, at 1.7 and 2.6 times the measured."}, "notes": ["BoltzTraP2 interpolated the bands from 145 irreducible k-points. The sums over the Fermi surface are at 300 K, without spin–orbit coupling. The plasma frequency is Drude's, unscreened. All electrons are taken to have one mean free path λ, which isn't calculated. Correlations that make electrons heavier are left out."], "values": {"plasma_frequency_eV": 2.14, "rms_fermi_velocity_1e5_m_per_s": 2.07, "resistivity_times_mean_free_path_1e-16_ohm_m2": 24.5}, "structure": {"origin_choice": 2, "cell": {"a": 11.47}, "sites": [["Ti", "48f", 0.442, 0.125, 0.125], ["Rh", "16c", 0, 0, 0], ["Al", "32e", 0.2094, 0.2094, 0.2094], ["N", "16d", 0.5, 0.5, 0.5]], "relaxed_in": "r²SCAN", "starting_structure": "a guess, made by putting other elements into another crystal's structure, and relaxing or resizing it with learned potentials"}, "ground_state": {"method": "r²SCAN", "program": "dft", "energy_above_hull_meV_per_atom": 0, "magnetic_order": "none"}, "notes_on_the_results": {"notes": ["On their own k-mesh, these sums have 0.55 states per eV and atom at the Fermi level."]}, "run_times": {"this_property": ["r²SCAN single point with band energies, 7 runs (28 atoms, 5×5×5 k-mesh): from 6 s (bands at 16 k-points) to 46 s (bands at 320 k-points) on 16 vCPUs, summing to 2.8 min.", "BoltzTraP2, band interpolation and Boltzmann transport, 4 runs (28 atoms, 12 bands): from 3 s (16 irreducible k-points) to 4 s (29 irreducible k-points) on 4 vCPUs (AMD EPYC), summing to 13 s.", "Together these used 46 vCPU-minutes."]}}